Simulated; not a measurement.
{"material": "amorphous Ta₄₂Si₃₁Al₂₇ oxide", "family": "silicate, aluminate and oxynitride glasses", "design": {"Al": 27, "Mg": 0, "Sr": 0, "La": 0, "Y": 0, "Sc": 0, "Ta": 42, "Ti": 0, "nitrogen": 0}, "nominal_atomic_percent": {"Ta": 13.66, "Si": 10.08, "Al": 8.78, "O": 67.48}, "method": "One small cell of this glass, which a learned potential quenched from the melt. r²SCAN in the DFT code relaxed the atoms without spin, in a cell whose volume the potential had set, and HSE06 was run on the result. A gap lies between a cell's highest filled and lowest empty levels at Γ, so tail and defect states count. The formation energy is from the elements' crystals and O₂ and N₂ molecules, with no correction. The quench is many orders of magnitude faster than any real melt's, and the glass has no hydrogen or pores, so a deposited film may be denser or lighter. This composition may crystallise or unmix when it is really melted.", "check_against_measurements": "None of these values has been checked against measurements.", "atoms_in_the_cell": {"Al": 7, "O": 54, "Si": 8, "Ta": 11}, "shows_crystalline_order": false, "formation_energy_ev_per_atom": -2.964, "r2scan_gap_ev": 3.976, "hse06_gap_ev": 5.111, "relaxation": {"converged": true, "steps": 7, "energy_change_ev": -0.212, "largest_force_left_ev_per_angstrom": 0.05}, "structure_from_the_learned_potential": {"cubic_cell_side_angstrom": 10.698, "positions_angstrom": {"Al": [[8.293, 1.898, 8.637], [6.041, 5.232, 3.235], [5.871, 5.269, 7.956], [0.422, 6.942, 2.525], [3.578, 0.478, 9.281], [1.023, 9.377, 8.601], [5.715, 8.21, 7.364]], "O": [[9.573, 7.148, 1.734], [6.172, 2.735, 1.281], [1.733, 7.803, 1.743], [4.016, 7.21, 0.106], [5.702, 2.244, 6.089], [8.922, 1.63, 3.961], [10.465, 3.683, 7.722], [3.867, 9.945, 10.492], [9.973, 1.492, 9.045], [2.131, 3.283, 8.697], [2.735, 6.022, 8.743], [6.664, 0.742, 4.205], [7.878, 2.91, 9.998], [1.778, 0.341, 8.844], [8.107, 1.1, 1.338], [1.796, 0.986, 3.96], [4.21, 0.722, 7.697], [8.212, 2.511, 6.888], [10.222, 6.098, 6.51], [6.148, 9.143, 5.943], [2.695, 6.168, 5.921], [3.513, 4.41, 10.531], [5.848, 5.76, 9.621], [0.25, 5.163, 2.734], [0.453, 2.295, 2.125], [1.97, 8.363, 9.679], [10.007, 9.259, 8.909], [9.143, 9.366, 3.081], [8.961, 4.028, 4.842], [7.253, 6.516, 3.28], [7.533, 5.052, 7.402], [0.605, 7.454, 4.223], [4.251, 0.269, 5.09], [4.13, 8.033, 4.879], [0.783, 3.284, 4.644], [6.539, 7.293, 0.895], [3.053, 2.395, 5.867], [6.671, 9.354, 2.961], [4.062, 9.431, 2.673], [8.693, 3.583, 1.857], [4.238, 8.261, 8.296], [3.123, 2.375, 2.113], [1.852, 0.06, 1.517], [7.554, 0.327, 8.795], [7.127, 8.212, 8.408], [5.264, 5.141, 1.559], [4.719, 5.527, 4.3], [4.138, 1.851, 10.257], [5.333, 6.52, 6.708], [8.104, 9.21, 0.521], [1.174, 8.609, 6.997], [6.601, 3.67, 3.903], [0.776, 1.355, 6.428], [4.516, 4.174, 7.98]], "Si": [[7.765, 2.655, 0.873], [5.41, 6.301, 0.355], [4.315, 1.418, 6.272], [3.244, 4.461, 8.909], [1.797, 1.417, 2.394], [1.621, 2.023, 5.19], [3.282, 7.47, 9.311], [4.231, 6.51, 5.429]], "Ta": [[8.21, 9.392, 9.377], [2.916, 9.184, 1.234], [1.03, 7.094, 5.945], [7.92, 7.868, 2.111], [8.093, 0.165, 2.967], [0.786, 2.043, 8.187], [9.141, 4.491, 6.683], [4.364, 3.082, 0.877], [5.202, 9.557, 4.349], [7.286, 2.418, 5.042], [10.162, 3.59, 3.176]]}}, "structure_relaxed_by_dft": {"cubic_cell_side_angstrom": 10.698, "positions_angstrom": {"Al": [[8.318, 1.894, 8.592], [6.024, 5.23, 3.249], [5.88, 5.255, 7.971], [0.408, 6.972, 2.55], [3.592, 0.451, 9.275], [1.019, 9.359, 8.629], [5.709, 8.215, 7.409]], "O": [[9.535, 7.16, 1.809], [6.196, 2.726, 1.212], [1.722, 7.817, 1.774], [4.011, 7.22, 0.134], [5.662, 2.281, 6.042], [8.895, 1.68, 3.925], [10.457, 3.637, 7.672], [3.872, 9.951, 10.503], [10.005, 1.468, 8.988], [2.115, 3.295, 8.699], [2.757, 6.021, 8.745], [6.68, 0.72, 4.259], [7.919, 2.912, 9.95], [1.79, 0.33, 8.816], [8.147, 1.089, 1.275], [1.798, 0.966, 3.949], [4.259, 0.749, 7.709], [8.205, 2.53, 6.865], [10.279, 6.063, 6.5], [6.114, 9.186, 6.0], [2.712, 6.243, 5.916], [3.534, 4.395, 10.527], [5.826, 5.744, 9.632], [0.233, 5.18, 2.784], [0.499, 2.334, 2.12], [1.957, 8.351, 9.718], [10.005, 9.264, 8.931], [9.161, 9.447, 3.027], [8.924, 4.052, 4.844], [7.198, 6.549, 3.288], [7.556, 5.044, 7.424], [0.598, 7.525, 4.249], [4.222, 0.267, 5.107], [4.248, 7.982, 4.786], [0.739, 3.238, 4.638], [6.534, 7.287, 0.895], [2.982, 2.353, 5.923], [6.693, 9.377, 3.006], [4.053, 9.449, 2.665], [8.724, 3.568, 1.805], [4.213, 8.268, 8.311], [3.156, 2.355, 2.127], [1.84, 0.071, 1.49], [7.565, 0.332, 8.809], [7.123, 8.202, 8.445], [5.249, 5.145, 1.583], [4.721, 5.427, 4.372], [4.108, 1.845, 10.264], [5.347, 6.53, 6.733], [8.079, 9.182, 0.498], [1.172, 8.618, 7.011], [6.597, 3.642, 3.841], [0.698, 1.311, 6.399], [4.513, 4.162, 7.975]], "Si": [[7.79, 2.641, 0.825], [5.395, 6.293, 0.369], [4.298, 1.429, 6.27], [3.242, 4.46, 8.911], [1.814, 1.414, 2.39], [1.579, 1.984, 5.183], [3.27, 7.47, 9.342], [4.268, 6.494, 5.435]], "Ta": [[8.208, 9.394, 9.375], [2.921, 9.193, 1.256], [1.043, 7.121, 5.953], [7.875, 7.889, 2.12], [8.096, 0.208, 2.939], [0.815, 2.013, 8.14], [9.157, 4.488, 6.673], [4.37, 3.065, 0.864], [5.243, 9.578, 4.39], [7.271, 2.428, 5.03], [10.15, 3.582, 3.158]]}}, "run_times": ["a learned potential's quench at 7 K/ps in LAMMPS, 4 melts to a run, 4 runs (399 to 403 atoms): 3,178 to 4,094 s each on 4 vCPUs (AMD EPYC).", "a learned potential's quench of 6 small cells in LAMMPS (80 atoms): 231 s on 4 vCPUs (AMD EPYC).", "r²SCAN relaxation, 6 runs (80 atoms): 35 to 145 s each on 16 vCPUs (AMD EPYC).", "r²SCAN single point, 6 runs (80 atoms): 7 to 10 s each on 16 vCPUs (AMD EPYC, Intel Xeon).", "HSE06 single point, 6 runs (80 atoms): 14 to 30 s each on 16 vCPUs (AMD EPYC, Intel Xeon)."]}